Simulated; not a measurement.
{"formula": "Ba3Sn4P6", "space_group": "P2_1/m", "property": "orbital make-up of the electronic states", "method": {"name": "r²SCAN+rVV10, with Löwdin's projections of the states", "program": "our DFT code", "known_error": "In our tests on 61 crystals, our DFT code and VASP agreed within 0.05 eV on a centre and 1 point on a share nine times in ten, but another choice of orbitals often changes a share by 10 to 60% of itself, and typically moves a centre by 0.1 eV, or by 0.3 for an early metal's d and 0.7 for a metal's p."}, "notes": ["Our DFT code projects the states on free atoms' orbitals, made orthogonal by Löwdin's method, and our own script averages over energy, so counts and shares are approximate.", "A shell's centre is the mean energy of the middle 80% of its filled states, over all its element's atoms, and its marks are the means around their 10% and 90% points. Its count includes its share of the bonds, so a formally empty shell has one too.", "Energies are from the valence-band top, and states are counted down to −17 eV. A shell may have gaps between its marks, so its centre is a mean and needn't be a level. Weight in a distant band can pull a mark far out, and the centre too.", "The shares of the highest filled and the lowest empty state are means over any states that are degenerate with them. Those within 0.3 eV can differ, since a flatter band nearby can outweigh that state.", "The rest of the states lies in shells that aren't named, such as most elements' outer s, or in no orbital, as between the atoms. Most metals' empty p shells aren't projected on, so their neighbours' counts and shares take in part of that weight.", "The empty d shell of Ba is projected on for the shares, and not for the counts.", "The d shell of Ba is wide enough to take in part of the neighbours' states, so its weight in the filled states can be too high.", "These states are calculated without spin–orbit coupling, which would split Ba 5p and Sn 5p."], "caution": "The crystal's structure or ground state is in some doubt; see the notes after the results.", "structure": {"cell": {"a": 8.088, "b": 7.69, "c": 12.214, "beta": 99.76}, "sites": [["Ba", "2e", -0.0014, 0.25, 0.4756], ["Ba", "2e", 0.0935, 0.25, 0.8611], ["Ba", "2e", 0.5845, 0.25, 0.849], ["Sn", "2e", 0.1618, 0.25, 0.186], ["Sn", "2e", 0.6833, 0.25, 0.1882], ["Sn", "4f", 0.4739, 0.0655, 0.3947], ["P", "2e", 0.3945, 0.25, 0.069], ["P", "2e", 0.8865, 0.25, 0.0551], ["P", "4f", 0.1822, 0.5183, 0.3087], ["P", "4f", 0.2754, 0.0176, 0.6885]], "relaxed_in": "r²SCAN+rVV10", "starting_structure": "a guess, made by putting other elements into another crystal's structure, and relaxing or resizing it with learned potentials"}, "values": {"filled_shells": {"Ba 5p": {"electrons_per_atom": 6.0, "centre_eV": -13.43, "lower_mark_eV": -13.8, "upper_mark_eV": -12.7}, "Sn 5s": {"electrons_per_atom": 1.3, "centre_eV": -8.0, "lower_mark_eV": -11.5, "upper_mark_eV": -4.4}, "Sn 5p": {"electrons_per_atom": 2.4, "centre_eV": null, "lower_mark_eV": null, "upper_mark_eV": -1.2}, "P 3p": {"electrons_per_atom": 4.2, "centre_eV": -2.09, "lower_mark_eV": -5.3, "upper_mark_eV": -0.7}}, "shares_within_0.3_eV_of_the_valence_band_top_percent": {"P 3p": 91, "Ba 5d": 3, "Sn 5p": 2, "Sn 5s": 1, "the rest": 3}, "shares_within_0.3_eV_of_the_conduction_band_bottom_percent": {"Ba 5d": 40, "Sn 5p": 19, "P 3p": 17, "Sn 5s": 9, "the rest": 14}, "shares_of_the_highest_filled_state_percent": {"P 3p": 92, "Sn 5p": 2, "Ba 5d": 1, "Sn 5s": 1, "the rest": 2}, "shares_of_the_lowest_empty_state_percent": {"Ba 5d": 53, "Sn 5p": 20, "P 3p": 10, "Sn 5s": 5, "the rest": 12}}, "ground_state": {"method": "r²SCAN+rVV10", "program": "our DFT code", "energy_above_hull_meV_per_atom": 28, "magnetic_order": "none"}, "notes_on_the_results": {"notes": ["Part of Sn 5p lies far down, among the s bands, which pull its lower mark down to −10.3 eV, and can pull its centre too, which comes out at −4.24 eV, so neither is given as a value.", "The highest energy at which Ba 5p holds most of the states is −12.94 eV, and the next band begins 0.80 eV above that.", "The remaining notes are on the crystal's structure and ground state.", "At its size, the gap in r²SCAN+rVV10 is typically 20 to 40% too narrow, by our tests, and can be under half the real one."]}, "run_times": {"this_property": ["Our DFT code, r²SCAN+rVV10 single point with density of states, 2 runs (26 atoms, 48 k-points, 280-point k-mesh for the density of states): 93 s to 1.9 min each on 16 vCPUs (AMD EPYC).", "Of these, the runs added for the analysis of the shells (methods run: r²SCAN+rVV10) used 25 vCPU-minutes.", "Of these, the runs added for the analysis of the band edges (methods run: r²SCAN+rVV10) used 31 vCPU-minutes.", "A calculation may also rest on runs that weren't added for it."]}}